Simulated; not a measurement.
{"formula": "Hf3Ir7Si4", "space_group": "C2/m", "property": "Bader charges", "method": {"name": "r²SCAN, with Bader's analysis of the density", "program": "our DFT code", "known_error": "In our tests on over 100 crystals, our DFT code's and VASP's mean charges of an element differed by 0.01 e in the median, and by about 0.3 e at most, in perchlorates, where our DFT code's match a calculation with all the electrons."}, "notes": ["Sites are numbered by element in the order of the structure's list, and are given only where an element's atoms differ by 0.05 e or more.", "A Bader charge is not an oxidation state: in a salt it's usually smaller, and in an alloy it also counts how the atoms share the space.", "Our own script averages the atoms' charges, and gives any maximum of the density on a bond between two like atoms of a non-metal or metalloid to those atoms.", "Electrons between the atoms, as in an electride, count as an atom's unless the density has a maximum there.", "The values leave out spin–orbit coupling."], "values": {"mean_charges_e": {"Hf": 1.89, "Ir": -1.43, "Si": 1.09}, "charges_of_unlike_sites_e": {"Hf1": 1.85, "Hf2": 1.91, "Ir1": -1.0, "Ir2": -1.36, "Ir3": -1.81, "Ir4": -1.35, "Si1": 0.87, "Si2": 1.31}, "mean_basin_volumes_Å3": {"Hf": 12.6, "Ir": 19.6, "Si": 9.4}}, "structure": {"cell": {"a": 14.631, "b": 3.904, "c": 8.933, "beta": 123.55}, "sites": [["Hf", "2a", 0, 0, 0], ["Hf", "4i", 0.3281, 0, 0.3338], ["Ir", "2c", 0, 0, 0.5], ["Ir", "4i", 0.1645, 0, 0.4287], ["Ir", "4i", 0.3048, 0, 0.957], ["Ir", "4i", 0.4932, 0, 0.7222], ["Si", "4i", 0.1132, 0, 0.8346], ["Si", "4i", 0.3324, 0, 0.7273]], "relaxed_in": "r²SCAN", "starting_structure": "a guess, made by putting other elements into another crystal's structure, and relaxing or resizing it with learned potentials"}, "ground_state": {"method": "r²SCAN", "program": "our DFT code", "energy_above_hull_meV_per_atom": 0, "magnetic_order": "none"}, "run_times": {"this_property": ["Our DFT code, r²SCAN single point with Bader charges (14 atoms, 432 k-points): 42 s on 16 vCPUs (AMD EPYC)."]}}